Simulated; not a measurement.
{"property": "cleavage with guests", "host": "NiAl", "host_structure": "B2", "plane": "(1 1 0)", "guest": "Co on Ni sites", "coverage": "2.16 per nm², which is 1 in 4 of the plane's own cells", "series": ["The cleavage of B2 NiAl on (1 1 0), with guests on Ni sites, 1 in 4 cells", "The cleavage of B2 NiAl on (1 1 0), with Co on Ni sites"], "definition": "The guests lie in an ordered sheet at the cut. The work of separation is the energy to part the crystal at a cut, per unit area, and so is the sum of the two new faces' energies. The rigid one moves the two sides apart with no atom relaxed, and the traction is its slope with the opening. The relaxed work's change for each guest is the guest's energy on the new face less that in the crystal, which is the segregation energy in Rice and Wang's theory of embrittlement. A negative one weakens the crystal. The number of guests is fixed, as in a fast fracture, and every cell is neutral. The relaxed work takes them from their lowest form in the crystal to their lowest on a face, and the rigid one parts the crystal as it has relaxed around them. The rigid values are those of one cut. The cut one layer further along, or one that leaves the guests on the other half, can be weaker. Other defects of the same atoms in the crystal, such as an interstitial guest beside a vacancy, weren't searched, and may be lower. The z axis is the plane's normal, so a slab's upper face is (1 1 0).", "method": "r²SCAN in VASP 6.6.1 (a patched build), on 56 sites that are 14.2 Å thick, in a cell of 7.01 × 7.01 Å at 71°, with about 12.5 Å of vacuum once they're apart. The learned potential PET-MAD ranked the plane's cuts, of which r²SCAN's lowest was taken, and searched the clean faces for a reconstruction in this cell. It then relaxed the guest from the faces' outermost Ni sites, and from each sort of Ni site in the crystal, in 22 relaxations. r²SCAN relaxed the lowest forms, and every value and structure here is DFT's. In the crystal the plane's lattice and the cell's lean were held, and its height relaxed on the coarser mesh, so the traction at no opening isn't quite zero. The guest started from 6 and 2 μB, which VASP spreads over all its valence electrons, so that its d shell gets under half. In the guest's relaxations, the host's own atoms were given moments only on a face whose clean form has some. Proposed forms in which a layer peels off were left out, since in a metastable crystal they begin another phase. So were clean faces on which the search's heat or hard shakes had put an atom on another element's site, or sunk one metal below another, which takes diffusion. The slab's middle, with 8 of its atoms, was held as in the crystal. The rest was relaxed on 15 k-points, and the energy is on 36 k-points, with Methfessel–Paxton smearing of 0.2 eV and, where its faces differ, a dipole correction. A relaxation had that only if the slab has a gap and its two vacuum levels differ by over 1 eV. The closed cell has the same points in the plane, and its cut was opened by lengthening its third vector, with fewer points along that as it opens, which can move the curve's tail by up to 3% of the work. All values are from plane waves to 600 eV and the PAW datasets Ni_sv_GW, Al and Co_sv_GW. Stresses were corrected for the basis's Pulay stress. Moments, parallel on each face, were tried on any d elements among the atoms that lose bonds. A magnetic state is given if it's over 4 meV lower, so where moments are just setting in, a traction can be too high by a few per cent of the peak. PBEsol, RPBE and r²SCAN+rVV10 repeated the key energies, and the traction at r²SCAN's peak, as single points on its structures, strained to their own lattices, but for r²SCAN+rVV10, which is on r²SCAN's. The other functionals had the starting moments of r²SCAN's magnetic states, and tried no others. Bader's charges are from critic2. Neighbours are listed out to 3.02 Å, or to 1.22 times the nearest one's distance if that is more, and gaps are those on the k-mesh. There is no spin–orbit coupling, zero-point motion or temperature.", "known_errors": "Values of this sort haven't been checked against measurements. In a few tests, a finer k-mesh, a thicker slab or single points in a second code, our DFT code, moved a guest's change in the relaxed work by about 0.01 eV, or under 1% of its cell's work. A harder search of 9 random cases moved none by over 0.01 eV. Those forms are included, but a face, or a guest on a site, may have a lower one too. The changes in the rigid work and the traction depend far more on the guest's form, and on how it lies to the cut: with N in AlN, two equally low forms give the first as 0.0 and −1.0 eV. ", "doubts": ["Some of these results are doubtful; see the notes after them."], "change_in_the_relaxed_work_eV_per_guest": {"r2SCAN": 0.2, "PBEsol": 0.25, "RPBE": 0.2, "r2SCAN+rVV10": 0.21}, "agreement_on_that_change": "The methods agree on the sign. They span 0.05 eV, or 23% of their mean size.", "change_in_the_relaxed_work_percent": {"r2SCAN": 1.9, "PBEsol": 2.4, "RPBE": 2.3, "r2SCAN+rVV10": 1.8}, "change_in_the_rigid_work_eV_per_guest": {"r2SCAN": 0.16, "PBEsol": 0.26, "RPBE": 0.21, "r2SCAN+rVV10": 0.16}, "change_in_the_peak_traction_percent": {"r2SCAN": 2.8, "PBEsol": 1.7, "RPBE": 1.5, "r2SCAN+rVV10": 3.0}, "agreement_on_the_traction's_change": "A method is within 1.5 percentage points of zero, so the sign is unsure. The methods span 1.5 percentage points, or 67% of their mean size.", "relaxed_work_of_separation_J_per_m2": {"with_guests": {"r2SCAN": 3.62, "PBEsol": 3.71, "RPBE": 2.94, "r2SCAN+rVV10": 4.1}, "clean": {"r2SCAN": 3.55, "PBEsol": 3.62, "RPBE": 2.88, "r2SCAN+rVV10": 4.03}}, "peak_traction_GPa": {"with_guests": {"r2SCAN": 28.8, "PBEsol": 27.5, "RPBE": 23.2, "r2SCAN+rVV10": 29.9}, "clean": {"r2SCAN": 28.0, "PBEsol": 27.0, "RPBE": 22.9, "r2SCAN+rVV10": 29.0}}, "cut": {"bonds_broken_in_the_cell": "16 Ni–Al of 2.48 Å, 8 Ni–Ni of 2.86 Å, 8 Al–Al of 2.86 Å", "outermost_atoms": "4 Ni + 4 Al on both faces", "gap_between_its_atomic_planes_ang": 2.02}, "perfect_crystal_r2SCAN": {"space_group": "Pm-3m (221)", "conventional_cell_to_which_the_indices_refer": {"a_ang": 2.86}, "atoms": [{"element": "Ni", "neighbours_ang": "8 Al at 2.477, 6 Ni at 2.860", "bader_charge_e": -1.86}, {"element": "Al", "neighbours_ang": "8 Ni at 2.477, 6 Al at 2.860", "bader_charge_e": 1.86}]}, "guest_in_the_crystal_r2SCAN": {"distance_from_the_cut's_middle_ang": 1.01, "neighbours_ang": "8 Al at 2.475, 6 Ni at 2.855", "bader_charge_e": -1.92, "moment_muB": 1.15, "expansion_along_the_normal_ang": 0.0, "starts_on_the_coarser_mesh": [{"start": "one of the search's, from 6 μB on the guest", "ended": "as the one given"}, {"start": "one of the search's, from 2 μB on the guest", "energy_eV": 0.0}], "structure": {"cell_ang": [[5.721, -4.045, 0.0], [5.721, 4.045, 0.0], [0.0, -2.023, 14.154]], "atoms_ang": ["Ni 0.000 2.020 1.010", "Al -1.428 0.002 1.008", "Ni 0.000 4.048 3.016", "Al -1.429 2.025 3.034", "Ni 0.000 6.069 5.052", "Al -1.428 4.044 5.052", "Ni 0.000 8.089 7.080", "Al -1.431 6.068 7.075", "Ni 0.000 10.111 9.116", "Al -1.432 8.092 9.099", "Ni 0.000 12.139 11.122", "Al -1.432 10.112 11.124", "Al -1.429 12.137 13.143", "Ni 2.860 2.024 1.015", "Al 1.428 0.002 1.008", "Ni 2.866 4.045 3.031", "Al 1.429 2.025 3.034", "Ni 2.861 6.066 5.056", "Al 1.428 4.044 5.052", "Ni 2.861 8.092 7.076", "Al 1.431 6.068 7.075", "Ni 2.866 10.113 9.101", "Al 1.432 8.092 9.099", "Ni 2.860 12.134 11.117", "Al 1.432 10.112 11.124", "Ni 2.854 14.158 13.143", "Al 1.429 12.137 13.143", "Ni 5.721 2.030 1.010", "Al 4.289 0.001 1.008", "Ni 5.721 4.043 3.039", "Al 4.289 2.021 3.034", "Ni 5.721 6.064 5.056", "Al 4.290 4.045 5.057", "Ni 5.721 8.094 7.076", "Al 4.293 6.069 7.081", "Ni 5.721 10.115 9.094", "Al 4.291 8.088 9.098", "Ni 5.721 12.129 11.122", "Al 4.293 10.112 11.124", "Ni 5.721 14.158 13.143", "Al 4.292 12.135 13.143", "Ni 8.581 2.024 1.015", "Al 7.152 0.001 1.008", "Ni 8.576 4.045 3.031", "Al 7.153 2.021 3.034", "Ni 8.581 6.066 5.056", "Al 7.152 4.045 5.057", "Ni 8.581 8.092 7.076", "Al 7.149 6.069 7.081", "Ni 8.576 10.113 9.101", "Al 7.150 8.088 9.098", "Ni 8.581 12.134 11.117", "Al 7.149 10.112 11.124", "Ni 8.588 14.158 13.143", "Al 7.150 12.135 13.143", "Co 0.000 14.158 13.143"]}}, "guest_on_a_face_r2SCAN": {"face": "upper", "height_over_the_host's_outermost_atom_ang": -0.15, "neighbours_ang": "2 Al at 2.401, 4 Al at 2.481, 2 Ni at 2.823, 2 Ni at 2.884", "bader_charge_e": -1.7, "moment_muB": 1.25, "work_function_eV": 4.87, "moment_muB_per_cell": 1.31, "starts_on_the_coarser_mesh": [{"start": "one of the search's, from 6 μB on the guest", "ended": "as the one given"}, {"start": "one of the search's, from 2 μB on the guest", "energy_eV": 0.0}], "structure": {"cell_ang": [[5.721, -4.045, 0.0], [5.721, 4.045, 0.0], [0.0, 0.0, 24.6]], "atoms_ang": ["Ni 0.000 2.022 6.354", "Al -1.431 -0.001 6.172", "Ni 0.000 4.045 8.294", "Al -1.430 2.022 8.259", "Ni 0.000 6.067 10.270", "Al -1.430 4.044 10.301", "Ni 0.000 8.090 12.318", "Al -1.430 6.067 12.318", "Ni 0.000 10.112 14.378", "Al -1.431 8.092 14.336", "Ni 0.000 12.139 16.344", "Al -1.428 10.112 16.379", "Al -1.432 12.137 18.471", "Ni 2.860 2.022 6.353", "Al 1.430 -0.001 6.172", "Ni 2.860 4.044 8.294", "Al 1.430 2.022 8.259", "Ni 2.859 6.067 10.272", "Al 1.430 4.044 10.301", "Ni 2.860 8.090 12.318", "Al 1.430 6.067 12.318", "Ni 2.869 10.112 14.368", "Al 1.430 8.092 14.336", "Ni 2.860 12.135 16.347", "Al 1.428 10.112 16.379", "Ni 2.884 14.157 18.290", "Al 1.431 12.137 18.471", "Ni 5.721 2.022 6.352", "Al 4.290 -0.001 6.172", "Ni 5.721 4.044 8.294", "Al 4.290 2.022 8.257", "Ni 5.721 6.067 10.272", "Al 4.291 4.045 10.301", "Ni 5.721 8.090 12.318", "Al 4.290 6.067 12.318", "Ni 5.721 10.112 14.352", "Al 4.290 8.087 14.336", "Ni 5.721 12.131 16.344", "Al 4.293 10.112 16.387", "Ni 5.721 14.157 18.299", "Al 4.289 12.133 18.471", "Ni 8.581 2.022 6.353", "Al 7.151 -0.001 6.172", "Ni 8.581 4.044 8.294", "Al 7.151 2.022 8.257", "Ni 8.583 6.067 10.272", "Al 7.151 4.045 10.301", "Ni 8.581 8.090 12.318", "Al 7.151 6.067 12.318", "Ni 8.572 10.112 14.368", "Al 7.151 8.087 14.336", "Ni 8.581 12.135 16.347", "Al 7.148 10.112 16.387", "Ni 8.558 14.157 18.290", "Al 7.152 12.133 18.471", "Co 0.000 14.157 18.317"]}}, "clean_slab_r2SCAN": {"work_function_eV": 4.87, "largest_move_from_the_crystal's_sites_ang": 0.11}, "rigid_opening_with_guests_r2SCAN": {"columns": ["opening_ang", "energy_J_per_m2", "traction_GPa", "largest_moment_muB"], "rows": ["0 | 0.0 | -0.13 | 1.15", "0.25 | 0.323 | 22.3 | 1.29", "0.45 | 0.837 | 28.1 | 1.34", "0.54 | 1.093 | 28.8 | 1.36", "0.65 | 1.404 | 27.9 | 1.37", "0.9 | 2.061 | 24.0 | 1.37", "1.4 | 2.985 | 13.7 | 1.32", "2.2 | 3.555 | 3.53 | 1.36", "apart | 3.799 | – | 1.38"]}, "rigid_opening_clean_r2SCAN": {"columns": ["opening_ang", "energy_J_per_m2", "traction_GPa"], "rows": ["0 | 0.0 | 0.17", "0.25 | 0.322 | 21.9", "0.45 | 0.831 | 27.7", "0.52 | 1.025 | 28.0", "0.65 | 1.386 | 27.3", "0.9 | 2.027 | 23.4", "1.4 | 2.935 | 13.7", "2.2 | 3.5 | 3.41", "apart | 3.744 | –"]}, "notes_on_the_results": {"doubts": ["From either of two starts, a single point for PBEsol's value kept under half the moments of the state that it repeats, so it may be another magnetic state's.", "From either of two starts, a single point for RPBE's value kept under half the moments of the state that it repeats, so it may be another magnetic state's."]}, "run_times": ["r²SCAN relaxation of the crystal, in VASP (2 atoms): 230 s on 16 vCPUs (AMD EPYC).", "a search of cuts and their faces on the learned potential PET-MAD (14 atoms): 77 s on 16 vCPUs (AMD EPYC).", "r²SCAN relaxation of a slab, in VASP (14 atoms): 1,736 s on 16 vCPUs (AMD EPYC).", "r²SCAN trial of moments, in VASP (14 atoms): 523 s on 16 vCPUs (AMD EPYC).", "r²SCAN relaxation of a slab, from a shake, in VASP (14 atoms): 1,610 s on 16 vCPUs (AMD EPYC).", "a search of faces in a wider cell on the learned potential PET-MAD (56 atoms): 253 s on 16 vCPUs (Intel Xeon).", "r²SCAN relaxation of a slab, in VASP, 4 runs (56 atoms): 1,291 to 10,565 s each on 32 vCPUs (AMD EPYC, Intel Xeon).", "r²SCAN trial of moments, in VASP (56 atoms): 5,514 s on 32 vCPUs (Intel Xeon).", "r²SCAN relaxation of a slab, from a shake, in VASP (56 atoms): 6,139 s on 32 vCPUs (AMD EPYC).", "a search of a guest's sites on the learned potential PET-MAD (56 atoms): 83 s on 16 vCPUs (Intel Xeon).", "r²SCAN single point of the closed cell, in VASP, 3 runs (56 atoms): 1,421 to 8,618 s each on 32 vCPUs (AMD EPYC, Intel Xeon).", "r²SCAN single point of a slab, in VASP, 4 runs (56 atoms): 3,327 to 15,217 s each on 32 vCPUs (AMD EPYC).", "r²SCAN single point of a partly opened cut, in VASP, 14 runs (56 atoms): 2,170 to 10,158 s each on 32 vCPUs (AMD EPYC, Intel Xeon).", "PBEsol relaxation of the crystal, in VASP (2 atoms): 21 s on 16 vCPUs (AMD EPYC).", "PBEsol single point of the closed cell, in VASP, 3 runs (56 atoms): 3,093 to 6,633 s each on 32 vCPUs (AMD EPYC, Intel Xeon).", "PBEsol single point of a slab, in VASP, 6 runs (56 atoms): 1,531 to 13,285 s each on 32 vCPUs (AMD EPYC, Intel Xeon).", "PBEsol single point of a partly opened cut, in VASP, 3 runs (56 atoms): 1,914 to 9,647 s each on 32 vCPUs (AMD EPYC).", "RPBE relaxation of the crystal, in VASP (2 atoms): 35 s on 16 vCPUs (AMD EPYC).", "RPBE single point of the closed cell, in VASP, 3 runs (56 atoms): 1,835 to 20,647 s each on 32 vCPUs (AMD EPYC).", "RPBE single point of a slab, in VASP, 6 runs (56 atoms): 2,106 to 11,891 s each on 32 vCPUs (AMD EPYC, Intel Xeon).", "RPBE single point of a partly opened cut, in VASP, 3 runs (56 atoms): 2,249 to 14,975 s each on 32 vCPUs (AMD EPYC).", "r²SCAN+rVV10 single point of the closed cell, in VASP, 2 runs (56 atoms): 1,613 to 8,271 s each on 32 vCPUs (AMD EPYC).", "r²SCAN+rVV10 single point of a slab, in VASP, 4 runs (56 atoms): 2,456 to 11,549 s each on 32 vCPUs (AMD EPYC, Intel Xeon).", "r²SCAN+rVV10 single point of a partly opened cut, in VASP, 2 runs (56 atoms): 2,231 to 6,735 s each on 32 vCPUs (AMD EPYC, Intel Xeon).", "r²SCAN relaxation of the crystal with its guest, in VASP, 2 runs (56 atoms): 4,788 to 7,176 s each on 32 vCPUs (AMD EPYC, Intel Xeon)."]}